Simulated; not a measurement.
{"series": "W5Si3 (W5Si3 type) with any excess held in solution", "what_changes": "the composition", "about": "These values are gathered from the members' own records, and the series may have further members that aren't given here. A pair of members is compared in the methods that have both. The methods disagree on it if two put it in opposite orders, each by more than any stated margin, and it's otherwise too close to tell if one is within that margin. Signs are counted likewise. A percentage is null where the mean size is within the margin. Agreement between methods doesn't show that they're right.", "quantities": [{"quantity": "the activation energy for carrying Si through the bulk, in the direction where it's least, in eV", "methods_and_checks": ["Plane-wave DFT, on the structures of each member's meta-GGA, which began from a learned potential's search. PBEsol and RPBE are single points. An activation energy is the slope of the net transport's Arrhenius plot at 300 °C, with dilute defects in equilibrium, and includes their formation. In a compound a tracer's can be lower. This method missed its lab check. The main method differed from the measured values of 12 energies of vacancies' formation and migration by 12% on average; 5 elements' activation energies of self-diffusion by 3% on average; 5 elements' diffusion coefficients at high temperatures by a factor of 6.9 on average (all too low); 7 tracers' activation energies in compounds by 27% on average (5 too high); and 4 tracers' diffusion coefficients in compounds by a factor of 110 on average (all too low). Those are in Al, Co, Cu, Mo, MoSi2, Ni2Si, Ni3Al, NiAl, TiAl and W, and we found no firm value for Ru, Rh or Ir. Only the compounds' tracers were outside our limits. Compounds were taken as exactly stoichiometric, though a slight excess of one element can move their energies by more than these misses."], "members": [{"member": "0.2 at.% more W", "note": "It leaves out the divacancy, which could be faster. For the Si vacancy: The potential's search left paths untried or unsettled that might be lower in the basal plane. For the W antisite with a vacancy: The potential's search left paths untried or unsettled that might be lower.", "r²SCAN": 1.68, "PBEsol": 1.67, "RPBE": 1.4}, {"member": "stoichiometric", "note": "It leaves out the divacancy, which could be faster. For the Si vacancy: The potential's search left paths untried or unsettled that might be lower in the basal plane. For the Si antisite with a vacancy: The potential's search left paths untried or unsettled that might be lower. One of its main hops, in some method, has a prefactor that is about a hundredfold or more from our hops' median. We haven't tested whether the harmonic approximation holds there, so what it carries may be far off.", "r²SCAN": 1.99, "PBEsol": 2.03, "RPBE": 1.62}, {"member": "0.2 at.% more Si", "note": "It leaves out the divacancy, which could be faster. For the Si vacancy: The potential's search left paths untried or unsettled that might be lower in the basal plane. For the Si antisite with a vacancy: The potential's search left paths untried or unsettled that might be lower. One of its main hops, in some method, has a prefactor that is about a hundredfold or more from our hops' median. We haven't tested whether the harmonic approximation holds there, so what it carries may be far off.", "r²SCAN": 2.82, "PBEsol": 2.98, "RPBE": 2.22}], "agreement": {"margin": 0.05, "all methods": {"on_each_member's_sign": {"agree": 3, "disagree": 0}, "on_each_pair's_order": {"agree": 3, "disagree": 0}}, "PBEsol against r²SCAN": {"on_each_member's_sign": {"agree": 3, "disagree": 0}, "on_each_pair's_order": {"agree": 3, "disagree": 0}, "mean_difference": 0.0633, "mean_absolute_difference_as_percent_of_the_mean_size": 3.2, "mean_absolute_difference_in_changes_between_members_as_percent_of_their_mean_size": 14.9}, "RPBE against r²SCAN": {"on_each_member's_sign": {"agree": 3, "disagree": 0}, "on_each_pair's_order": {"agree": 3, "disagree": 0}, "mean_difference": -0.417, "mean_absolute_difference_as_percent_of_the_mean_size": 19.3, "mean_absolute_difference_in_changes_between_members_as_percent_of_their_mean_size": 28.1}}}, {"quantity": "the activation energy for carrying W through the bulk, in the direction where it's least, in eV", "methods_and_checks": ["Plane-wave DFT, on the structures of each member's meta-GGA, which began from a learned potential's search. PBEsol and RPBE are single points. An activation energy is the slope of the net transport's Arrhenius plot at 300 °C, with dilute defects in equilibrium, and includes their formation. In a compound a tracer's can be lower. This method missed its lab check. The main method differed from the measured values of 12 energies of vacancies' formation and migration by 12% on average; 5 elements' activation energies of self-diffusion by 3% on average; 5 elements' diffusion coefficients at high temperatures by a factor of 6.9 on average (all too low); 7 tracers' activation energies in compounds by 27% on average (5 too high); and 4 tracers' diffusion coefficients in compounds by a factor of 110 on average (all too low). Those are in Al, Co, Cu, Mo, MoSi2, Ni2Si, Ni3Al, NiAl, TiAl and W, and we found no firm value for Ru, Rh or Ir. Only the compounds' tracers were outside our limits. Compounds were taken as exactly stoichiometric, though a slight excess of one element can move their energies by more than these misses."], "members": [{"member": "0.2 at.% more W", "note": "It leaves out the divacancy, which could be faster. For the Si vacancy: The potential's search left paths untried or unsettled that might be lower in the basal plane. For the W antisite with a vacancy: The potential's search left paths untried or unsettled that might be lower.", "r²SCAN": 3.69, "PBEsol": 3.6, "RPBE": 3.21}, {"member": "stoichiometric", "note": "It leaves out the divacancy, which could be faster. For the Si vacancy: The potential's search left paths untried or unsettled that might be lower in the basal plane. For the Si antisite with a vacancy: The potential's search left paths untried or unsettled that might be lower. One of its main hops, in some method, has a prefactor that is about a hundredfold or more from our hops' median. We haven't tested whether the harmonic approximation holds there, so what it carries may be far off.", "r²SCAN": 3.5, "PBEsol": 3.38, "RPBE": 3.08}, {"member": "0.2 at.% more Si", "note": "It leaves out the divacancy, which could be faster. For the Si vacancy: The potential's search left paths untried or unsettled that might be lower in the basal plane. For the Si antisite with a vacancy: The potential's search left paths untried or unsettled that might be lower. One of its main hops, in some method, has a prefactor that is about a hundredfold or more from our hops' median. We haven't tested whether the harmonic approximation holds there, so what it carries may be far off.", "r²SCAN": 3.0, "PBEsol": 2.81, "RPBE": 2.72}], "agreement": {"margin": 0.05, "all methods": {"on_each_member's_sign": {"agree": 3, "disagree": 0}, "on_each_pair's_order": {"agree": 3, "disagree": 0}}, "PBEsol against r²SCAN": {"on_each_member's_sign": {"agree": 3, "disagree": 0}, "on_each_pair's_order": {"agree": 3, "disagree": 0}, "mean_difference": -0.133, "mean_absolute_difference_as_percent_of_the_mean_size": 3.9, "mean_absolute_difference_in_changes_between_members_as_percent_of_their_mean_size": 14.5}, "RPBE against r²SCAN": {"on_each_member's_sign": {"agree": 3, "disagree": 0}, "on_each_pair's_order": {"agree": 3, "disagree": 0}, "mean_difference": -0.393, "mean_absolute_difference_as_percent_of_the_mean_size": 11.6, "mean_absolute_difference_in_changes_between_members_as_percent_of_their_mean_size": 29.0}}}, {"quantity": "the activation energy for carrying whole formula units through the bulk, in the direction where it's least, in eV", "methods_and_checks": ["Plane-wave DFT, on the structures of each member's meta-GGA, which began from a learned potential's search. PBEsol and RPBE are single points. An activation energy is the slope of the net transport's Arrhenius plot at 300 °C, with dilute defects in equilibrium, and includes their formation. In a compound a tracer's can be lower. This method missed its lab check. The main method differed from the measured values of 12 energies of vacancies' formation and migration by 12% on average; 5 elements' activation energies of self-diffusion by 3% on average; 5 elements' diffusion coefficients at high temperatures by a factor of 6.9 on average (all too low); 7 tracers' activation energies in compounds by 27% on average (5 too high); and 4 tracers' diffusion coefficients in compounds by a factor of 110 on average (all too low). Those are in Al, Co, Cu, Mo, MoSi2, Ni2Si, Ni3Al, NiAl, TiAl and W, and we found no firm value for Ru, Rh or Ir. Only the compounds' tracers were outside our limits. Compounds were taken as exactly stoichiometric, though a slight excess of one element can move their energies by more than these misses."], "members": [{"member": "0.2 at.% more W", "note": "It leaves out the divacancy, which could be faster. For the Si vacancy: The potential's search left paths untried or unsettled that might be lower in the basal plane. For the W antisite with a vacancy: The potential's search left paths untried or unsettled that might be lower.", "r²SCAN": 3.69, "PBEsol": 3.6, "RPBE": 3.21}, {"member": "stoichiometric", "note": "It leaves out the divacancy, which could be faster. For the Si vacancy: The potential's search left paths untried or unsettled that might be lower in the basal plane. For the Si antisite with a vacancy: The potential's search left paths untried or unsettled that might be lower. One of its main hops, in some method, has a prefactor that is about a hundredfold or more from our hops' median. We haven't tested whether the harmonic approximation holds there, so what it carries may be far off.", "r²SCAN": 3.5, "PBEsol": 3.38, "RPBE": 3.08}, {"member": "0.2 at.% more Si", "note": "It leaves out the divacancy, which could be faster. For the Si vacancy: The potential's search left paths untried or unsettled that might be lower in the basal plane. For the Si antisite with a vacancy: The potential's search left paths untried or unsettled that might be lower. One of its main hops, in some method, has a prefactor that is about a hundredfold or more from our hops' median. We haven't tested whether the harmonic approximation holds there, so what it carries may be far off.", "r²SCAN": 3.0, "PBEsol": 2.82, "RPBE": 2.72}], "agreement": {"margin": 0.05, "all methods": {"on_each_member's_sign": {"agree": 3, "disagree": 0}, "on_each_pair's_order": {"agree": 3, "disagree": 0}}, "PBEsol against r²SCAN": {"on_each_member's_sign": {"agree": 3, "disagree": 0}, "on_each_pair's_order": {"agree": 3, "disagree": 0}, "mean_difference": -0.13, "mean_absolute_difference_as_percent_of_the_mean_size": 3.8, "mean_absolute_difference_in_changes_between_members_as_percent_of_their_mean_size": 13.0}, "RPBE against r²SCAN": {"on_each_member's_sign": {"agree": 3, "disagree": 0}, "on_each_pair's_order": {"agree": 3, "disagree": 0}, "mean_difference": -0.393, "mean_absolute_difference_as_percent_of_the_mean_size": 11.6, "mean_absolute_difference_in_changes_between_members_as_percent_of_their_mean_size": 29.0}}}]}